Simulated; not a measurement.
{"formula": "Nb2O3", "space_group": "R-3", "property": "Seebeck coefficient against doping and temperature", "of": {"carriers": "electrons"}, "method": {"name": "Boltzmann equation at a constant relaxation time, on r²SCAN's bands with spin–orbit coupling", "program": "The DFT code and BoltzTraP2 26.3.1", "known_error": "In our tests on 18 doped crystals with gaps under 1 eV in r²SCAN, it missed 76 measured coefficients by 24 μV/K in the median, and nine in ten by under 100."}, "notes": ["BoltzTraP2 interpolated the bands from 87 k-points that symmetry leaves distinct, and misses further points near the edges by about 2 meV.", "The undoped values hang on the gap, and the coefficient above all on the assumption that electrons and holes have the same relaxation time.", "Each mass is that of one parabolic band with as many electrons and the same conductivity or Seebeck coefficient. Those are of the electrons alone, and count the undoped crystal's own among them.", "The values without an axis are for grains of all orientations side by side.", "While one sign of carrier conducts, the coefficient depends on how the relaxation time changes with energy, and not on its length. The second set of values has scattering in proportion to the density of states, which in doped crystals missed measurements by more, nearly always falling short, and sometimes had the wrong sign.", "Doping only moves the Fermi level in the static crystal's bands, which is crude at 10²¹ per cm³. Phonon drag and polarons are left out, and whether the crystal can be so doped or so heated isn't calculated."], "caution": "Some of these results are doubtful; see the notes after them.", "structure": {"cell": {"a": 8.07, "c": 14.524}, "sites": [["Nb", "6c", 0, 0, 0.2218], ["Nb", "18f", 0.0204, 0.2087, 0.4225], ["O", "18f", 0.0228, 0.202, 0.6757], ["O", "18f", 0.0814, 0.2402, 0.1636]], "relaxed_in": "r²SCAN", "starting_structure": "a guess, made by putting other elements into another crystal's structure, and relaxing or resizing it with learned potentials"}, "values": {"net_doping_per_cm3": [1e+18, 1e+19, 1e+20, 1e+21], "seebeck_coefficient_microvolt_per_K": {"300 K": [217, -374, -375, -174], "600 K": [179, 171, 11, -216], "900 K": [133, 131, 110, -146]}, "seebeck_coefficient_with_scattering_by_density_of_states_microvolt_per_K": {"300 K": [420, 432, -279, -186], "600 K": [207, 214, 263, -14], "900 K": [142, 144, 161, 185]}, "seebeck_coefficient_by_axis_microvolt_per_K": {"a": {"300 K": [219, -375, -378, -178], "600 K": [175, 167, 1, -225], "900 K": [123, 122, 98, -162]}, "c": {"300 K": [210, -371, -365, -164], "600 K": [191, 185, 42, -180], "900 K": [161, 161, 149, -77]}}, "conductivity_over_relaxation_time_1e18_per_ohm_m_s": {"300 K": [0.046, 0.052, 0.41, 3.8], "600 K": [1.2, 1.1, 0.77, 2.7], "900 K": [3.3, 3.3, 2.8, 2.9]}, "conductivity_over_relaxation_time_by_axis_1e18_per_ohm_m_s": {"a": {"300 K": [0.052, 0.058, 0.46, 4.2], "600 K": [1.3, 1.2, 0.88, 3.2], "900 K": [3.7, 3.7, 3.2, 3.5]}, "c": {"300 K": [0.036, 0.041, 0.32, 2.9], "600 K": [0.86, 0.8, 0.55, 1.8], "900 K": [2.5, 2.4, 2.1, 1.7]}}, "undoped_seebeck_coefficient_microvolt_per_K": {"300 K": 285, "600 K": 180, "900 K": 133}, "undoped_seebeck_coefficient_with_scattering_by_density_of_states_microvolt_per_K": {"300 K": 400, "600 K": 207, "900 K": 142}, "undoped_seebeck_coefficient_by_axis_microvolt_per_K": {"a": {"300 K": 287, "600 K": 176, "900 K": 123}, "c": {"300 K": 278, "600 K": 191, "900 K": 161}}, "undoped_conductivity_over_relaxation_time_1e18_per_ohm_m_s": {"300 K": 0.055, "600 K": 1.2, "900 K": 3.3}, "undoped_conductivity_over_relaxation_time_by_axis_1e18_per_ohm_m_s": {"a": {"300 K": 0.062, "600 K": 1.3, "900 K": 3.7}, "c": {"300 K": 0.042, "600 K": 0.86, "900 K": 2.5}}, "undoped_carriers_of_each_sign_per_cm3": {"300 K": 1.8e+18, "600 K": 4.5e+19, "900 K": 1.6e+20}, "fermi_level_above_the_conduction_band_bottom_eV": {"300 K": [-0.17, -0.13, -0.07, -0.01], "600 K": [-0.22, -0.22, -0.17, -0.05], "900 K": [-0.26, -0.26, -0.24, -0.11]}, "conductivity_mass_in_electron_masses": {"300 K": [6.8, 6.8, 6.8, 7.5], "600 K": [10, 10, 10, 11], "900 K": [12, 12, 12, 12]}, "seebeck_mass_in_electron_masses": {"300 K": [8.8, 8.8, 8.7, 7.7], "600 K": [6.5, 6.5, 6.5, 6.2], "900 K": [5.7, 5.7, 5.7, 5.6]}, "highest_power_factor_over_relaxation_time_1e10_W_per_m_K2_s": {"300 K": 12, "600 K": 13, "900 K": 6.2}, "doping_at_that_power_factor_per_cm3": {"300 K": 8e+20, "600 K": 1e+21, "900 K": 1e+21}, "seebeck_coefficient_at_that_power_factor_microvolt_per_K": {"300 K": -199, "600 K": -216, "900 K": -146}, "gap_of_these_bands_eV": 0.25}, "ground_state": {"method": "r²SCAN", "program": "dft", "energy_above_hull_meV_per_atom": 0, "magnetic_order": "none"}, "notes_on_the_results": {"notes": ["The undoped crystal's own electrons and holes change the coefficient by 10 μV/K or more up to 10¹⁹ per cm³ at 300 K, up to 10²¹ at 600 K and up to 10²¹ at 900 K, and the second set's often at heavier doping and lower temperature too. Those values, of which some even have their sign reversed, hang on the gap, and on giving electrons and holes the same relaxation time. r²SCAN usually makes a gap too narrow. HSE06 gives these bands a gap of 0.49 eV.", "The electrons are so heavy that they may hop rather than move in bands, which the calculation assumes.", "The bands have a gap of 0.25 eV, against a gap of 0.25 eV without spin–orbit coupling.", "Within 0.3 eV of their bottom, the conduction bands have minima at the zone-boundary point k = (0, 0.5, 1) (3 valleys), at a point near k = (0, 0, 0.7) (2 valleys, 0.09 eV higher), at a point near k = (0.25, −0.05, 0.9) (6 valleys, 0.10 eV higher), at the zone-boundary point k = (0, 0, 1.5) (one valley, 0.20 eV higher) and further off at other points. Here k is in the reciprocal axes of the conventional cell. Valleys with a barrier of under 15 meV between them count as one.", "The highest power factor is sought among the dopings of 10¹⁷ to 10²¹ per cm³ that give the coefficient the carriers' own sign, and leave the Fermi level within 0.5 eV of the gap. At 600 and 900 K it is still rising at one of those limits.", "The remaining notes are on the crystal's structure and ground state.", "In r²SCAN, a gap as narrow as this crystal's is often half the real one, or less."]}, "run_times": {"this_property": ["r²SCAN+SOC single point with band energies, 2 runs (20 atoms, 81 k-points): 22 s (bands at 30 k-points) and 41 s (bands at 97 k-points) on 16 vCPUs (AMD EPYC).", "BoltzTraP2, band interpolation and Boltzmann transport (20 atoms, 10 bands, 87 irreducible k-points): 3 s on 4 vCPUs (AMD EPYC).", "BoltzTraP2, band interpolation and search for valleys (20 atoms, 10 bands, 87 irreducible k-points): 2 s on 4 vCPUs (AMD EPYC).", "Together these used 17 vCPU-minutes."]}}